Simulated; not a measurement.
{"material": "P6₃mc BeO(11-20) on P2₁2₁2₁ Ag₂GeO₃(011)", "family": "junctions of semiconductors and insulators", "design": {"substrate": "Ag2GeO3", "film": "BeO", "fit": 1}, "method": "One abrupt interface between two stoichiometric slabs in vacuum, at 0 K, with the film strained to the substrate. Indices are on the axes of each space group's standard setting. Each crystal was relaxed beforehand in r²SCAN+rVV10 in VASP. The learned potential PET-MAD ranked its faces and endings, and with D3 chose the arrangement, and but for magnetic metals and some other magnets set the film's thinning and inner displacements and each slab's far face, which DFT holds as they are. r²SCAN+rVV10 in our DFT code (PAW, 480 eV, dipole correction) relaxed up to 6 Å on each side of the interface, and the same atoms of each slab alone, for up to three pairs of endings. The values are those of the pair with the highest work of separation less the cost of its two cuts, which is the potential's less what the bare slabs gain in DFT. Band edges are those of the unstrained bulk crystals in HSE06, plus any spin–orbit shift from r²SCAN in VASP, lined up by the atoms' potentials in each slab's middle, and followed to the interface along any field there.", "check_against_measurements": {"summary": "The valence offsets were compared with published measurements on 103 pairs, whatever face was measured, and the conduction offsets on 40, many of them derived from measured gaps. They were 0.91 and 0.93 eV off (root mean square). Half of the valence offsets were within 0.38 eV, but 19 missed by over 1 eV, and the worst by 3.9 eV. Sorted afterwards, those with a face that is said to be made neutral by a partly filled plane, or with a warning of a field, did no better than predicting no change, and those with a gap of over 6 eV were about 1.2 eV off. The work and the dipole are unchecked. About a fifth of the library was added after this comparison: most of its magnets, ordered alloys and semimetals, every crystal of over 24 atoms, and those with Pr, Nd or a noble gas.", "properties": {"valence offset": {"bar": "missed, with a mean error in a change of 0.92 eV, against a bar of 0.35 and 1.76 for predicting no change", "least_change_taken_as_resolved": "0.95 eV"}, "conduction offset": {"bar": "missed, with a mean error in a change of 0.70 eV, against a bar of 0.35 and 1.42 for predicting no change", "least_change_taken_as_resolved": "0.95 eV"}}}, "warnings": ["Nothing tests how far the two crystals would react in time, or whether this interface could be grown. Other faces, endings or oxygen contents can give very different values."], "caution": "Some of these results are doubtful; see the notes after them.", "substrate": {"formula": "Ag2GeO3", "space_group": "P2_12_12_1", "lattice_lengths_A": [4.652, 6.931, 10.489], "face": "(011)", "cells_in_the_ending": 1, "outer_planes_before_relaxing": "Ag, AgO at 0.6 Å, O₂ at 1.1 Å, Ag at 1.4 Å (the cut goes through a plane of Ag₂, and leaves it partly filled, with Ag)", "on_the_relaxed_bare_face": "each element's outermost atom lies at a depth of 0.0 Å for Ag, 0.1 Å for O and 1.0 Å for Ge", "hse06_gap_eV": 1.24, "r2scan_rvv10_gap_without_spin_orbit_coupling_eV": 0.4, "spin_orbit_coupling_included": true, "bare_ionisation_energy_eV": 6.29, "bare_electron_affinity_eV": 5.05}, "film": {"formula": "BeO", "space_group": "P6_3mc", "lattice_lengths_A": [2.689, 2.689, 4.366], "face": "(11-20)", "cells_in_the_ending": 1, "outer_planes_before_relaxing": "Be₂O₂, Be₂O₂ at 1.3 Å, Be₂O₂ at 2.7 Å", "on_the_relaxed_bare_face": "each element's outermost atom lies at a depth of 0.0 Å for O and 0.2 Å for Be", "note": "The lattice lengths are the unstrained crystal's, and the bare levels the strained film's.", "hse06_gap_eV": 9.59, "r2scan_rvv10_gap_without_spin_orbit_coupling_eV": 8.51, "spin_orbit_coupling_included": false, "bare_ionisation_energy_eV": 8.48, "bare_electron_affinity_eV": -1.11}, "fit": "3 cells of BeO(11-20) on 1 of Ag₂GeO₃(011), with [1-100] along [100], in 58.5 Å² and 240 atoms; the film is strained by −0.1% and −4.0% in the plane and +1.0% along its normal", "values": {"valence_offset_eV": -1.38, "conduction_offset_eV": 6.97, "work_of_separation_J_per_m2": 1.28, "shortest_distance_across_A": 1.67, "interface_dipole_eV": 0.81, "alignment": "straddling (type I), with the lower conduction edge in Ag₂GeO₃ and the higher valence edge in Ag₂GeO₃"}, "standard_errors": {}, "definitions": {"valence_offset_eV": "The film's valence edge less the substrate's.", "conduction_offset_eV": "The film's conduction edge less the substrate's.", "work_of_separation_J_per_m2": "The energy to part the interface into two relaxed slabs, with the film still strained.", "shortest_distance_across_A": "The shortest distance between an atom of the substrate and one of the film.", "interface_dipole_eV": "How far joining raises the film's levels against the substrate's, from where a common vacuum level puts them."}, "search": ["the learned potential PET-MAD, with D3's dispersion, relaxed 48 placings of 3 pairs of endings, and has a work of separation of 1.34 J/m² for this one", "Ag₂GeO₃ ends, before relaxing and in one cell of its face, in Ag, AgO at 0.6 Å, O₂ at 1.1 Å, Ag at 1.4 Å (the cut goes through a plane of Ag₂, and leaves it partly filled, with Ag)", "BeO ends, before relaxing and in one cell of its face, in Be₂O₂, Be₂O₂ at 1.3 Å, Be₂O₂ at 2.7 Å"], "other_endings": ["in the same DFT with Ag₂GeO₃ ending in Ag, Ag at 0.5 Å, O at 1.2 Å, O₂ at 1.6 Å (the cut goes through a plane of Ag₂, and leaves it partly filled, with Ag), which ranks 0.48 J/m² behind: valence offset −2.52 eV, conduction offset +5.83 eV, dipole +0.46 eV and work of separation 0.82 J/m², with a bare ionisation energy of 5.50 eV for Ag₂GeO₃ and Be–O nearest across (its joined cell's furthest atom, of Ag, moved 2.42 Å; less sure, for a rearranged joined cell)", "in the same DFT with Ag₂GeO₃ ending in Ag, Ag at 0.5 Å, O at 1.2 Å, O₂ at 1.6 Å (the cut goes through a plane of Ag₂, and leaves it partly filled, with Ag), which ranks 0.48 J/m² behind: valence offset −2.66 eV, conduction offset +5.70 eV, dipole +0.30 eV and work of separation 0.82 J/m², with a bare ionisation energy of 5.53 eV for Ag₂GeO₃ and Be–O nearest across (its joined cell's furthest atom, of Ag, moved 1.40 Å; less sure, for a rearranged joined cell and a rearranged bare slab)"], "bonding": "shortest distance across 1.67 Å (Be–O, the film's atom first); contacts within 1.17 times their covalent radii and 0.7 Å of both atoms' shortest: Be–O 5.1 per nm² at 1.67–1.70 Å, O–Ag 5.1 per nm² at 2.33–2.37 Å, Be–Ag 5.1 per nm² at 2.35–2.75 Å", "structure": {"cell_A": [[4.652, 0.0, 0.0], [0.0, 12.572, 0.0], [0.0, 0.0, 51.2]], "symbols": "Ag Ag O O O Ag Ge O Ag O Ge O O Ge O Ag O Ge Ag O O O Ag Ag Ag Ag O O O Ag Ge O Ag O Ge O O Ge O Ag O Ge Ag O O O Ag Ag Ag Ag O O O Ag Ge O Ag O Ge O O Ge O Ag O Ge Ag O O O Ag Ag Ag Ag O O O Ag Ge O Ag O Ge O O Ge O Ag O Ge Ag O O O Ag Ag Be Be O O Be Be O O Be Be O O Be Be O O Be Be O O Be Be O O Be Be O O Be Be O O Be Be O O Be Be O O Be Be O O Be Be O O Be Be O O Be Be O O Be Be O O Be Be O O Be Be O O Be Be O O Be Be O O Be Be O O Be Be O O Be Be O O Be Be O O Be Be O O Be Be O O Be Be O O Be Be O O Be Be O O Be Be O O Be Be O O Be Be O O Be Be O O Be Be O O Be Be O O Be Be O O Be Be O O", "substrate_atoms": 96, "positions_from_the_learned_potential_A": [[0.37, 7.54, 6.58], [4.45, 2.34, 6.69], [4.19, 12.02, 6.68], [1.03, 9.47, 6.79], [0.35, 5.51, 6.78], [2.63, 0.51, 7.49], [0.16, 10.71, 7.61], [3.23, 3.9, 8.02], [2.47, 7.94, 8.1], [1.3, 1.93, 8.32], [4.41, 5.2, 8.35], [1.28, 11.47, 8.81], [3.65, 9.9, 8.75], [2.09, 3.23, 9.18], [3.69, 6.48, 9.32], [4.49, 0.91, 9.72], [0.92, 4.5, 9.54], [2.45, 10.63, 9.84], [0.42, 7.95, 10.18], [2.88, 2.67, 10.61], [3.24, 11.9, 10.75], [1.73, 9.46, 10.89], [2.41, 6.06, 11.2], [1.9, 0.74, 11.7], [4.23, 3.88, 11.73], [0.09, 11.12, 12.19], [3.96, 7.63, 12.42], [0.93, 5.25, 12.75], [0.69, 2.04, 12.87], [2.75, 9.23, 13.15], [0.11, 6.58, 13.54], [3.37, 0.17, 13.8], [2.24, 3.74, 13.85], [1.4, 10.7, 14.01], [4.55, 1.42, 14.28], [1.29, 7.52, 14.5], [3.61, 5.85, 14.71], [2.22, 11.95, 14.93], [3.72, 2.67, 15.19], [4.56, 9.64, 15.36], [1.04, 0.63, 15.41], [2.43, 6.79, 15.67], [0.42, 4.15, 16.06], [3.01, 11.34, 16.33], [3.25, 8.12, 16.46], [1.64, 5.74, 16.79], [2.41, 2.25, 17.02], [1.9, 9.49, 17.48], [4.23, 0.06, 17.51], [0.09, 7.3, 17.97], [3.96, 3.81, 18.2], [0.93, 1.43, 18.53], [0.69, 10.79, 18.66], [2.75, 5.41, 18.93], [0.11, 2.76, 19.32], [3.37, 8.92, 19.58], [2.24, 12.49, 19.63], [1.4, 6.88, 19.79], [4.55, 10.17, 20.06], [1.29, 3.7, 20.28], [3.61, 2.03, 20.49], [2.22, 8.13, 20.71], [3.72, 11.42, 20.98], [4.56, 5.81, 21.14], [1.04, 9.38, 21.19], [2.43, 2.97, 21.45], [0.42, 0.33, 21.84], [3.01, 7.51, 22.11], [3.25, 4.3, 22.24], [1.64, 1.92, 22.57], [2.41, 11.0, 22.8], [1.9, 5.67, 23.26], [4.23, 8.81, 23.29], [0.1, 3.43, 23.84], [3.93, 0.2, 24.06], [0.8, 10.35, 24.26], [0.59, 6.9, 24.31], [2.59, 1.7, 24.81], [0.01, 11.64, 25.14], [3.34, 5.02, 25.42], [2.12, 8.76, 25.15], [1.37, 3.15, 25.93], [4.49, 6.34, 25.76], [1.2, 12.46, 26.19], [3.44, 10.81, 26.16], [2.19, 4.5, 26.7], [3.56, 7.65, 26.43], [4.35, 1.97, 26.92], [1.02, 5.81, 26.97], [2.35, 11.63, 27.32], [0.22, 9.1, 27.28], [3.1, 4.12, 28.1], [3.29, 0.26, 28.1], [1.5, 10.48, 28.26], [2.33, 7.54, 28.29], [1.9, 2.07, 28.41], [2.84, 2.62, 44.43], [1.61, 4.72, 44.43], [3.01, 4.11, 44.62], [1.45, 6.21, 44.62], [0.66, 2.53, 43.32], [3.8, 4.62, 43.32], [0.69, 4.13, 43.28], [3.77, 6.23, 43.28], [3.0, 2.53, 41.91], [1.46, 4.63, 41.91], [3.01, 4.14, 41.92], [1.44, 6.23, 41.92], [0.68, 2.53, 40.57], [3.78, 4.63, 40.57], [0.68, 4.13, 40.57], [3.77, 6.23, 40.57], [3.01, 2.53, 39.21], [1.45, 4.63, 39.21], [3.01, 4.13, 39.21], [1.45, 6.23, 39.21], [0.68, 2.53, 37.85], [3.78, 4.63, 37.85], [0.68, 4.13, 37.85], [3.77, 6.23, 37.85], [3.01, 2.53, 36.5], [1.45, 4.63, 36.5], [3.01, 4.13, 36.5], [1.45, 6.23, 36.5], [0.68, 2.53, 35.14], [3.78, 4.63, 35.14], [0.68, 4.13, 35.14], [3.77, 6.23, 35.14], [3.0, 2.53, 33.8], [1.45, 4.62, 33.78], [3.0, 4.14, 33.79], [1.45, 6.23, 33.8], [0.66, 2.53, 32.51], [3.76, 4.62, 32.41], [0.66, 4.13, 32.45], [3.76, 6.23, 32.44], [2.96, 2.55, 31.12], [1.43, 4.61, 31.04], [2.98, 4.15, 31.05], [1.41, 6.21, 31.11], [0.43, 2.69, 30.12], [3.74, 4.63, 29.56], [0.62, 4.13, 29.74], [3.69, 6.23, 29.71], [2.84, 11.0, 44.43], [1.61, 0.53, 44.43], [3.01, 12.49, 44.62], [1.45, 2.02, 44.62], [0.66, 10.91, 43.32], [3.8, 0.43, 43.32], [0.69, 12.51, 43.28], [3.77, 2.04, 43.28], [3.0, 10.91, 41.91], [1.46, 0.44, 41.91], [3.01, 12.52, 41.92], [1.44, 2.04, 41.92], [0.68, 10.91, 40.57], [3.78, 0.44, 40.57], [0.68, 12.52, 40.57], [3.77, 2.04, 40.57], [3.01, 10.91, 39.21], [1.45, 0.44, 39.21], [3.01, 12.52, 39.21], [1.45, 2.04, 39.21], [0.68, 10.91, 37.85], [3.78, 0.44, 37.85], [0.68, 12.52, 37.85], [3.77, 2.04, 37.85], [3.01, 10.91, 36.5], [1.45, 0.44, 36.5], [3.01, 12.52, 36.5], [1.45, 2.04, 36.5], [0.68, 10.91, 35.14], [3.78, 0.44, 35.14], [0.68, 12.52, 35.14], [3.77, 2.04, 35.14], [3.02, 10.92, 33.77], [1.46, 0.42, 33.78], [3.01, 12.52, 33.78], [1.45, 2.03, 33.81], [0.7, 10.92, 32.4], [3.79, 0.43, 32.41], [0.7, 12.52, 32.43], [3.76, 2.04, 32.47], [3.05, 10.93, 31.02], [1.47, 0.42, 31.04], [3.03, 12.51, 31.04], [1.43, 2.05, 31.15], [0.73, 11.0, 29.65], [3.88, 0.45, 29.69], [0.74, 0.0, 29.71], [3.76, 2.02, 29.84], [2.84, 6.81, 44.43], [1.61, 8.91, 44.43], [3.01, 8.3, 44.62], [1.45, 10.4, 44.62], [0.66, 6.72, 43.32], [3.8, 8.81, 43.32], [0.69, 8.32, 43.28], [3.77, 10.42, 43.28], [3.0, 6.72, 41.91], [1.46, 8.82, 41.91], [3.01, 8.33, 41.92], [1.44, 10.42, 41.92], [0.68, 6.72, 40.57], [3.78, 8.82, 40.57], [0.68, 8.33, 40.57], [3.77, 10.42, 40.57], [3.01, 6.72, 39.21], [1.45, 8.82, 39.21], [3.01, 8.33, 39.21], [1.45, 10.42, 39.21], [0.68, 6.72, 37.85], [3.78, 8.82, 37.85], [0.68, 8.33, 37.85], [3.77, 10.42, 37.85], [3.01, 6.72, 36.5], [1.45, 8.82, 36.5], [3.01, 8.33, 36.5], [1.45, 10.42, 36.5], [0.68, 6.72, 35.14], [3.78, 8.82, 35.14], [0.68, 8.33, 35.14], [3.77, 10.42, 35.14], [3.0, 6.72, 33.79], [1.46, 8.83, 33.79], [3.01, 8.32, 33.79], [1.46, 10.42, 33.78], [0.66, 6.72, 32.48], [3.8, 8.83, 32.48], [0.7, 8.33, 32.44], [3.8, 10.42, 32.43], [2.96, 6.68, 31.08], [1.51, 8.84, 31.08], [3.03, 8.31, 31.09], [1.5, 10.42, 31.05], [0.45, 6.73, 30.01], [3.99, 8.94, 30.0], [0.7, 8.23, 29.78], [3.89, 10.4, 29.74]], "relaxed_positions_A": [[0.37, 7.54, 6.58], [4.45, 2.34, 6.69], [4.19, 12.02, 6.68], [1.03, 9.47, 6.79], [0.35, 5.51, 6.78], [2.63, 0.51, 7.49], [0.16, 10.71, 7.61], [3.23, 3.9, 8.02], [2.47, 7.94, 8.1], [1.3, 1.93, 8.32], [4.41, 5.2, 8.35], [1.28, 11.47, 8.81], [3.65, 9.9, 8.75], [2.09, 3.23, 9.18], [3.69, 6.48, 9.32], [4.49, 0.91, 9.72], [0.92, 4.5, 9.54], [2.45, 10.63, 9.84], [0.42, 7.95, 10.18], [2.88, 2.67, 10.61], [3.24, 11.9, 10.75], [1.73, 9.46, 10.89], [2.41, 6.06, 11.2], [1.9, 0.74, 11.7], [4.23, 3.88, 11.73], [0.09, 11.12, 12.19], [3.96, 7.63, 12.42], [0.93, 5.25, 12.75], [0.69, 2.04, 12.87], [2.75, 9.23, 13.15], [0.11, 6.58, 13.54], [3.37, 0.17, 13.8], [2.24, 3.74, 13.85], [1.4, 10.7, 14.01], [4.55, 1.42, 14.28], [1.29, 7.52, 14.5], [3.61, 5.85, 14.71], [2.22, 11.95, 14.93], [3.72, 2.67, 15.19], [4.56, 9.64, 15.36], [1.04, 0.63, 15.41], [2.43, 6.79, 15.67], [0.42, 4.15, 16.06], [3.01, 11.34, 16.33], [3.25, 8.12, 16.46], [1.64, 5.74, 16.79], [2.41, 2.25, 17.02], [1.9, 9.49, 17.48], [4.23, 0.06, 17.51], [0.09, 7.3, 17.97], [3.96, 3.81, 18.2], [0.93, 1.43, 18.53], [0.69, 10.79, 18.66], [2.75, 5.41, 18.93], [0.11, 2.76, 19.32], [3.37, 8.92, 19.58], [2.24, 12.49, 19.63], [1.4, 6.88, 19.79], [4.55, 10.17, 20.06], [1.29, 3.7, 20.28], [3.61, 2.03, 20.49], [2.22, 8.13, 20.71], [3.72, 11.42, 20.98], [4.56, 5.81, 21.14], [1.04, 9.38, 21.19], [2.43, 2.97, 21.45], [0.42, 0.33, 21.84], [3.01, 7.51, 22.11], [3.25, 4.3, 22.24], [1.64, 1.92, 22.57], [2.41, 11.0, 22.8], [1.9, 5.67, 23.26], [4.23, 8.81, 23.29], [0.1, 3.43, 23.84], [3.92, 0.21, 24.05], [0.79, 10.37, 24.24], [0.59, 6.9, 24.3], [2.58, 1.7, 24.8], [-0.0, 11.65, 25.14], [3.35, 5.01, 25.4], [2.1, 8.75, 25.13], [1.36, 3.16, 25.91], [4.49, 6.33, 25.74], [1.18, 12.47, 26.2], [3.42, 10.81, 26.14], [2.2, 4.5, 26.69], [3.57, 7.65, 26.4], [4.32, 1.98, 26.92], [1.04, 5.82, 26.96], [2.34, 11.63, 27.31], [0.21, 9.1, 27.26], [3.11, 4.13, 28.09], [3.3, 0.24, 28.1], [1.49, 10.46, 28.25], [2.34, 7.55, 28.28], [1.9, 2.04, 28.38], [2.84, 2.62, 44.45], [1.61, 4.72, 44.45], [3.01, 4.11, 44.64], [1.45, 6.2, 44.64], [0.66, 2.52, 43.34], [3.8, 4.62, 43.34], [0.69, 4.13, 43.3], [3.77, 6.22, 43.3], [3.0, 2.53, 41.93], [1.46, 4.63, 41.93], [3.01, 4.13, 41.94], [1.44, 6.23, 41.94], [0.68, 2.53, 40.59], [3.78, 4.62, 40.59], [0.68, 4.13, 40.59], [3.77, 6.23, 40.59], [3.01, 2.53, 39.23], [1.45, 4.62, 39.23], [3.01, 4.13, 39.23], [1.45, 6.23, 39.23], [0.68, 2.53, 37.88], [3.78, 4.62, 37.88], [0.68, 4.13, 37.88], [3.77, 6.23, 37.88], [3.01, 2.53, 36.52], [1.45, 4.62, 36.52], [3.01, 4.13, 36.52], [1.45, 6.23, 36.52], [0.68, 2.53, 35.16], [3.78, 4.62, 35.16], [0.68, 4.13, 35.16], [3.77, 6.23, 35.16], [3.0, 2.53, 33.81], [1.45, 4.62, 33.8], [3.0, 4.14, 33.8], [1.44, 6.23, 33.81], [0.66, 2.53, 32.51], [3.76, 4.61, 32.42], [0.66, 4.13, 32.45], [3.76, 6.23, 32.44], [2.96, 2.54, 31.11], [1.43, 4.61, 31.04], [2.97, 4.14, 31.05], [1.41, 6.21, 31.11], [0.43, 2.69, 30.1], [3.74, 4.63, 29.55], [0.61, 4.14, 29.75], [3.7, 6.23, 29.71], [2.84, 11.0, 44.45], [1.61, 0.53, 44.45], [3.01, 12.49, 44.64], [1.45, 2.01, 44.64], [0.66, 10.9, 43.34], [3.8, 0.43, 43.34], [0.69, 12.51, 43.3], [3.77, 2.03, 43.3], [3.0, 10.91, 41.93], [1.46, 0.43, 41.93], [3.01, 12.52, 41.94], [1.44, 2.04, 41.94], [0.68, 10.91, 40.59], [3.78, 0.43, 40.59], [0.68, 12.51, 40.59], [3.77, 2.04, 40.59], [3.01, 10.91, 39.23], [1.45, 0.43, 39.23], [3.01, 12.51, 39.23], [1.45, 2.04, 39.23], [0.68, 10.91, 37.88], [3.78, 0.43, 37.88], [0.68, 12.51, 37.88], [3.77, 2.04, 37.88], [3.01, 10.91, 36.52], [1.45, 0.43, 36.52], [3.01, 12.51, 36.52], [1.45, 2.04, 36.52], [0.68, 10.91, 35.16], [3.78, 0.43, 35.16], [0.68, 12.51, 35.16], [3.77, 2.04, 35.16], [3.02, 10.92, 33.79], [1.46, 0.42, 33.79], [3.02, 12.52, 33.79], [1.45, 2.03, 33.82], [0.7, 10.91, 32.41], [3.79, 0.43, 32.42], [0.7, 12.52, 32.43], [3.76, 2.04, 32.47], [3.04, 10.93, 31.02], [1.47, 0.42, 31.04], [3.04, 12.52, 31.04], [1.43, 2.05, 31.14], [0.73, 10.98, 29.65], [3.88, 0.45, 29.68], [0.74, -0.01, 29.71], [3.77, 2.02, 29.83], [2.84, 6.81, 44.45], [1.61, 8.91, 44.45], [3.01, 8.3, 44.64], [1.45, 10.4, 44.64], [0.66, 6.71, 43.34], [3.8, 8.81, 43.34], [0.69, 8.32, 43.3], [3.77, 10.42, 43.3], [3.0, 6.72, 41.93], [1.46, 8.82, 41.93], [3.01, 8.33, 41.94], [1.44, 10.42, 41.94], [0.68, 6.72, 40.59], [3.78, 8.82, 40.59], [0.68, 8.32, 40.59], [3.77, 10.42, 40.59], [3.01, 6.72, 39.23], [1.45, 8.82, 39.23], [3.01, 8.32, 39.23], [1.45, 10.42, 39.23], [0.68, 6.72, 37.88], [3.78, 8.82, 37.88], [0.68, 8.32, 37.88], [3.77, 10.42, 37.88], [3.01, 6.72, 36.52], [1.45, 8.82, 36.52], [3.01, 8.32, 36.52], [1.45, 10.42, 36.52], [0.68, 6.72, 35.16], [3.78, 8.82, 35.16], [0.68, 8.32, 35.16], [3.77, 10.42, 35.16], [3.0, 6.71, 33.81], [1.46, 8.82, 33.81], [3.01, 8.32, 33.81], [1.46, 10.42, 33.8], [0.66, 6.72, 32.49], [3.8, 8.83, 32.48], [0.7, 8.33, 32.45], [3.79, 10.42, 32.44], [2.96, 6.68, 31.08], [1.5, 8.84, 31.08], [3.03, 8.31, 31.1], [1.49, 10.42, 31.05], [0.45, 6.73, 30.0], [3.98, 8.94, 30.0], [0.69, 8.23, 29.78], [3.88, 10.4, 29.74]], "largest_force_eV_per_A": 0.024}, "notes_on_the_results": {"warnings": ["Ag₂GeO₃'s bare levels, and so the dipole, are those of its partly filled plane, and may be far from a real surface's. So may the line-up, where the crystals hardly bond."]}, "run_times": ["structure search with the learned potential PET-MAD and D3 (240 atoms): 911 s on 16 vCPUs (AMD EPYC).", "r²SCAN+rVV10 potentials and edges of a bulk crystal in our DFT code, 2 runs (4 to 24 atoms): 3 to 10 s each on 16 vCPUs (AMD EPYC).", "HSE06 band edges of a bulk crystal in our DFT code (24 atoms): 21 s on 60 vCPUs (AMD EPYC).", "HSE06 band edges of a bulk crystal in our DFT code (4 atoms): 4 s on 16 vCPUs (AMD EPYC).", "r²SCAN+rVV10 relaxation of a slab in our DFT code, 7 runs (96 to 240 atoms): 83 to 1,671 s each on 16 vCPUs (AMD EPYC, Intel Xeon).", "r²SCAN+rVV10 single point of a slab in our DFT code, 7 runs (96 to 240 atoms): 41 to 449 s each on 16 vCPUs (AMD EPYC, Intel Xeon)."]}